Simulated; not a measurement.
{"material": "P6/mmm TiB₂(0001) on P6₃/mmc SrIn₂P₂(0001)", "family": "metals on semiconductors and insulators", "design": {"substrate": "SrIn2P2", "film": "TiB2", "fit": 1}, "method": "One abrupt interface between two stoichiometric slabs in vacuum, at 0 K, with the film strained to the substrate. Indices are on the axes of each space group's standard setting. Each crystal was relaxed beforehand in r²SCAN+rVV10 in VASP. The learned potential PET-MAD ranked its faces and endings, and with D3 chose the arrangement, and but for magnetic metals and some other magnets set the film's thinning and inner displacements and each slab's far face, which DFT holds as they are. r²SCAN+rVV10 in our DFT code (PAW, 480 eV, dipole correction) relaxed up to 6 Å on each side of the interface, and the same atoms of each slab alone, for up to three pairs of endings. The values are those of the pair with the highest work of separation less the cost of its two cuts, which is the potential's less what the bare slabs gain in DFT. Band edges are those of the unstrained bulk crystals in HSE06, plus any spin–orbit shift from r²SCAN in VASP, lined up by the atoms' potentials in each slab's middle, and followed to the interface along any field there.", "check_against_measurements": {"summary": "The barriers were compared with published measurements on 249 pairs, whatever face was measured and with a pair's two barriers related by its measured gap, and were 0.45 eV off for electrons and 0.53 for holes (root mean square), with the largest misses on wide gaps. Their differences between two substrates under one metal beat predicting none, though for electrons only narrowly without the gaps of over 5 eV, but those between two metals on one substrate didn't: they were 0.44 eV off against 0.38, though 70% of those measured at 0.2 eV or more had the right sign. The works were compared with those of 62 pairs, mostly from liquid drops on ceramics or glass and then raised by 28% (the median by which the solid metals' calculated surface energies exceed their liquids' measured surface tensions), and were 0.76 J/m² too high on average, most of all on nitrides, SiC and diamond, and their differences were worse than predicting none (1.04 against 0.54 J/m²). The dipole is unchecked. Where two metals' barriers were calculated to differ by 0.65 eV or more, the measured difference was typically a third of that, so a ranking of metals is the calculation's, and may not hold in real contacts. The 25 electron barriers that were calculated at 0.6 eV or less, with 1.5 eV or more for holes, were 0.5 eV too low on average. About a fifth of the library was added after this comparison: most of its magnets, ordered alloys and semimetals, every crystal of over 24 atoms, and those with Pr, Nd or a noble gas. Eleven electron barriers with those metals, seven of them Cr's, were then 0.77 eV off, or 0.43 without Cr on BN, which was 2.2 eV too low. Three more were stopped unfinished.", "properties": {"electron barrier": {"bar": "missed, with an error in a change of substrate of 0.63 eV, against a bar of 0.40 and 1.31 for predicting no change", "least_change_taken_as_resolved": "0.65 eV"}, "hole barrier": {"bar": "missed, with an error in a change of substrate of 0.80 eV, against a bar of 0.40 and 1.71 for predicting no change", "least_change_taken_as_resolved": "0.8 eV"}}, "failed": {"a barrier's change between two metals on one substrate": "an error of 0.44 eV, against a bar of 0.40 and 0.38 for predicting no change", "work of separation": "an error in a change of 1.04 J/m², against a bar of 0.45 and 0.54 for predicting no change"}}, "known_limit": "Against measurements of liquid metals on crystals with a gap, this method's works of separation did worse than predicting no change. They are those of ideal, clean faces, and can be many times the measured ones, above all on diamond, SiC and nitrides.", "warnings": ["Nothing tests how far the two crystals would react in time, or whether this interface could be grown. Other faces, endings or oxygen contents can give very different values."], "caution": "Some of these results are doubtful; see the notes after them.", "substrate": {"formula": "SrIn2P2", "space_group": "P6_3/mmc", "lattice_lengths_A": [4.108, 4.108, 17.88], "face": "(0001)", "cells_in_the_ending": 1, "outer_planes_before_relaxing": "In, P at 1.1 Å", "on_the_relaxed_bare_face": "each element's outermost atom lies at a depth of 0.0 Å for In, 1.6 Å for P and 3.6 Å for Sr", "hse06_gap_eV": 1.0, "r2scan_rvv10_gap_without_spin_orbit_coupling_eV": 0.78, "spin_orbit_coupling_included": true, "bare_ionisation_energy_eV": 4.6, "bare_electron_affinity_eV": 3.6}, "film": {"formula": "TiB2", "space_group": "P6/mmm", "lattice_lengths_A": [3.026, 3.026, 3.219], "face": "(0001)", "cells_in_the_ending": 1, "outer_planes_before_relaxing": "Ti, B₂ at 1.6 Å", "on_the_relaxed_bare_face": "each element's outermost atom lies at a depth of 0.0 Å for Ti and 1.5 Å for B", "note": "The lattice lengths are the unstrained crystal's, and the bare levels the strained film's.", "bare_work_function_eV": 4.85}, "fit": "7 cells of TiB₂(0001) on 4 of SrIn₂P₂(0001), with [1-540] along [11-20], in 58.4 Å² and 144 atoms; the film is strained by +2.6% and +2.6% in the plane and −0.3% along its normal", "values": {"electron_barrier_eV": 0.44, "hole_barrier_eV": 0.56, "work_of_separation_J_per_m2": 3.01, "shortest_distance_across_A": 2.62, "interface_dipole_eV": 0.81}, "standard_errors": {"electron_barrier_eV": 0.06, "hole_barrier_eV": 0.06, "interface_dipole_eV": 0.06}, "definitions": {"electron_barrier_eV": "The substrate's conduction edge less the Fermi level.", "hole_barrier_eV": "The Fermi level less the substrate's valence edge.", "work_of_separation_J_per_m2": "The energy to part the interface into two relaxed slabs, with the film still strained.", "shortest_distance_across_A": "The shortest distance between an atom of the substrate and one of the film.", "interface_dipole_eV": "How far joining raises the film's levels against the substrate's, from where a common vacuum level puts them.", "standard_errors": "Rough allowances for tied endings, a field in a slab, charge in r²SCAN's bands or a semimetal's gap on the k-mesh. They aren't statistical, and leave out the method's own error."}, "search": ["the learned potential PET-MAD, with D3's dispersion, relaxed 32 placings of 2 pairs of endings, and has a work of separation of 3.24 J/m² for this one", "SrIn₂P₂ ends, before relaxing and in one cell of its face, in In, P at 1.1 Å", "TiB₂ ends, before relaxing and in one cell of its face, in Ti, B₂ at 1.6 Å"], "other_endings": ["in the same DFT with TiB₂ ending in B₂, Ti at 1.6 Å, which ranks 0.36 J/m² behind: electron barrier 1.16 eV, hole barrier −0.16 eV, dipole +1.39 eV and work of separation 2.69 J/m², with a bare work function of 6.16 eV for TiB₂ and B–In nearest across (its joined cell's furthest atom, of In, moved 0.23 Å; less sure, for charge in r²SCAN's own bands, a negative barrier and states deep in a bare slab's gap)"], "bonding": "shortest distance across 2.62 Å (Ti–P, the film's atom first); contacts within 1.17 times their covalent radii and 0.7 Å of both atoms' shortest: Ti–P 5.1 per nm² at 2.62–2.65 Å, Ti–In 20.5 per nm² at 2.72–3.38 Å", "structure": {"cell_A": [[8.215, 0.0, 0.0], [-4.108, 7.115, 0.0], [0.0, 0.0, 51.2]], "symbols": "In P Sr P In In P Sr P In In P Sr P In In P Sr P In In P Sr P In In P Sr P In In P Sr P In In P Sr P In In P Sr P In In P Sr P In In P Sr P In In P Sr P In B B Ti B B Ti B B Ti B B Ti B B Ti B B Ti B B Ti B B Ti B B Ti B B Ti B B Ti B B Ti B B Ti B B Ti B B Ti B B Ti B B Ti B B Ti B B Ti B B Ti B B Ti B B Ti B B Ti B B Ti B B Ti B B Ti B B Ti B B Ti", "substrate_atoms": 60, "positions_from_the_learned_potential_A": [[2.05, 1.19, 6.78], [0.0, 2.37, 8.0], [0.0, 0.0, 9.92], [2.05, 1.19, 11.91], [0.0, 2.37, 13.04], [0.0, 2.37, 15.82], [2.05, 1.19, 16.95], [0.0, 0.0, 18.9], [0.0, 2.37, 20.85], [2.05, 1.19, 21.98], [2.05, 1.19, 24.76], [0.0, 2.37, 25.89], [8.21, 0.0, 27.81], [2.1, 1.2, 29.64], [-0.04, 1.97, 31.07], [-0.0, 4.74, 6.78], [-2.05, 5.93, 8.0], [-2.05, 3.56, 9.92], [0.0, 4.74, 11.91], [-2.05, 5.93, 13.04], [-2.05, 5.93, 15.82], [0.0, 4.74, 16.95], [6.16, 3.56, 18.9], [-2.05, 5.93, 20.85], [0.0, 4.74, 21.98], [0.0, 4.74, 24.76], [-2.05, 5.93, 25.89], [6.13, 3.55, 27.8], [0.0, 4.76, 31.49], [-2.4, 6.18, 31.07], [6.16, 1.19, 6.78], [4.11, 2.37, 8.0], [4.11, 0.0, 9.92], [6.16, 1.19, 11.91], [4.11, 2.37, 13.04], [4.11, 2.37, 15.82], [6.16, 1.19, 16.95], [4.11, -0.0, 18.9], [4.11, 2.37, 20.85], [6.16, 1.19, 21.98], [6.16, 1.19, 24.76], [4.11, 2.37, 25.89], [4.12, 0.02, 27.81], [6.13, 1.23, 29.64], [4.1, 2.38, 30.95], [4.11, 4.74, 6.78], [2.05, 5.93, 8.0], [2.05, 3.56, 9.92], [4.11, 4.74, 11.91], [2.05, 5.93, 13.04], [2.05, 5.93, 15.82], [4.11, 4.74, 16.95], [2.05, 3.56, 18.9], [2.05, 5.93, 20.85], [4.11, 4.74, 21.98], [4.11, 4.74, 24.76], [2.05, 5.93, 25.89], [2.07, 3.53, 27.8], [4.09, 4.7, 29.63], [2.45, 6.12, 31.07], [5.29, 3.75, 44.42], [4.7, 5.44, 44.42], [-1.76, 5.1, 42.97], [5.29, 3.75, 41.34], [4.7, 5.44, 41.34], [-1.75, 5.1, 39.75], [5.29, 3.75, 38.15], [4.7, 5.44, 38.15], [-1.76, 5.1, 36.56], [5.29, 3.74, 34.95], [4.7, 5.44, 34.95], [-1.69, 5.1, 33.49], [2.94, 5.78, 44.42], [6.46, 0.36, 44.42], [0.01, 0.02, 42.97], [2.94, 5.78, 41.34], [6.46, 0.36, 41.34], [0.01, 0.02, 39.75], [2.94, 5.78, 38.15], [6.46, 0.36, 38.15], [0.01, 0.02, 36.55], [2.95, 5.78, 34.96], [6.46, 0.36, 34.95], [0.0, 0.02, 33.44], [2.35, 2.73, 44.42], [1.76, 4.42, 44.42], [3.53, 4.08, 42.97], [2.35, 2.73, 41.34], [1.77, 4.42, 41.34], [3.53, 4.08, 39.75], [2.35, 2.73, 38.15], [1.77, 4.42, 38.15], [3.53, 4.08, 36.55], [2.36, 2.73, 34.95], [1.78, 4.42, 34.96], [3.54, 4.08, 33.43], [4.7, 0.7, 44.42], [4.11, 2.39, 44.42], [5.87, 2.05, 42.97], [4.7, 0.7, 41.34], [4.11, 2.39, 41.34], [5.87, 2.05, 39.75], [4.7, 0.7, 38.15], [4.11, 2.39, 38.15], [5.87, 2.05, 36.55], [4.69, 0.7, 34.95], [4.11, 2.39, 34.96], [5.86, 2.03, 33.44], [0.01, 4.76, 44.42], [-0.58, 6.45, 44.42], [1.18, 6.12, 42.97], [0.01, 4.76, 41.34], [-0.58, 6.46, 41.34], [1.18, 6.12, 39.75], [0.01, 4.76, 38.15], [-0.58, 6.46, 38.15], [1.18, 6.12, 36.56], [0.0, 4.76, 35.01], [-0.59, 6.46, 34.97], [1.15, 6.06, 33.49], [-0.58, 1.71, 44.42], [-1.17, 3.4, 44.42], [0.59, 3.07, 42.97], [-0.58, 1.71, 41.34], [-1.17, 3.41, 41.34], [0.59, 3.07, 39.75], [-0.58, 1.71, 38.15], [-1.17, 3.41, 38.15], [0.59, 3.06, 36.56], [-0.59, 1.71, 34.96], [-1.17, 3.4, 34.96], [0.56, 3.12, 33.49], [-2.34, 6.79, 44.42], [1.18, 1.37, 44.42], [2.94, 1.03, 42.97], [-2.34, 6.79, 41.34], [1.18, 1.37, 41.34], [2.94, 1.04, 39.75], [-2.34, 6.79, 38.15], [1.18, 1.37, 38.15], [2.94, 1.04, 36.55], [-2.35, 6.8, 34.96], [1.18, 1.38, 34.95], [2.93, 1.05, 33.43]], "relaxed_positions_A": [[2.05, 1.19, 6.78], [0.0, 2.37, 8.0], [0.0, 0.0, 9.92], [2.05, 1.19, 11.91], [0.0, 2.37, 13.04], [0.0, 2.37, 15.82], [2.05, 1.19, 16.95], [0.0, 0.0, 18.9], [0.0, 2.37, 20.85], [2.05, 1.19, 21.98], [2.05, 1.19, 24.76], [0.0, 2.37, 25.89], [8.22, 0.01, 27.83], [2.14, 1.14, 29.64], [0.07, 1.97, 31.1], [-0.0, 4.74, 6.78], [-2.05, 5.93, 8.0], [-2.05, 3.56, 9.92], [0.0, 4.74, 11.91], [-2.05, 5.93, 13.04], [-2.05, 5.93, 15.82], [0.0, 4.74, 16.95], [6.16, 3.56, 18.9], [-2.05, 5.93, 20.85], [0.0, 4.74, 21.98], [0.0, 4.74, 24.76], [-2.05, 5.93, 25.89], [6.1, 3.58, 27.81], [-0.01, 4.78, 31.52], [-2.45, 6.11, 31.09], [6.16, 1.19, 6.78], [4.11, 2.37, 8.0], [4.11, 0.0, 9.92], [6.16, 1.19, 11.91], [4.11, 2.37, 13.04], [4.11, 2.37, 15.82], [6.16, 1.19, 16.95], [4.11, 0.0, 18.9], [4.11, 2.37, 20.85], [6.16, 1.19, 21.98], [6.16, 1.19, 24.76], [4.11, 2.37, 25.89], [4.15, 0.04, 27.81], [6.17, 1.29, 29.65], [4.12, 2.38, 31.02], [4.11, 4.74, 6.78], [2.05, 5.93, 8.0], [2.05, 3.56, 9.92], [4.11, 4.74, 11.91], [2.05, 5.93, 13.04], [2.05, 5.93, 15.82], [4.11, 4.74, 16.95], [2.05, 3.56, 18.9], [2.05, 5.93, 20.85], [4.11, 4.74, 21.98], [4.11, 4.74, 24.76], [2.05, 5.93, 25.89], [2.06, 3.5, 27.82], [4.02, 4.7, 29.63], [2.41, 6.18, 31.09], [5.28, 3.75, 44.43], [4.69, 5.44, 44.43], [-1.76, 5.1, 42.99], [5.28, 3.75, 41.36], [4.69, 5.44, 41.36], [-1.76, 5.1, 39.77], [5.28, 3.75, 38.16], [4.69, 5.44, 38.16], [-1.77, 5.1, 36.58], [5.27, 3.74, 34.96], [4.69, 5.44, 34.96], [-1.7, 5.09, 33.5], [2.93, 5.78, 44.43], [6.45, 0.36, 44.43], [-0.0, 0.02, 42.99], [2.93, 5.78, 41.36], [6.45, 0.36, 41.36], [-0.0, 0.02, 39.77], [2.93, 5.78, 38.16], [6.45, 0.36, 38.16], [-0.0, 0.02, 36.57], [2.93, 5.78, 34.97], [6.45, 0.36, 34.96], [-0.0, 0.02, 33.47], [2.34, 2.73, 44.43], [1.76, 4.42, 44.43], [3.52, 4.08, 42.99], [2.34, 2.73, 41.36], [1.76, 4.42, 41.36], [3.52, 4.09, 39.77], [2.34, 2.73, 38.16], [1.76, 4.42, 38.16], [3.52, 4.09, 36.57], [2.35, 2.73, 34.96], [1.77, 4.43, 34.98], [3.54, 4.09, 33.44], [4.69, 0.7, 44.43], [4.1, 2.39, 44.43], [5.86, 2.05, 42.99], [4.69, 0.7, 41.36], [4.1, 2.39, 41.36], [5.87, 2.05, 39.77], [4.69, 0.7, 38.16], [4.1, 2.39, 38.16], [5.86, 2.05, 36.57], [4.68, 0.7, 34.96], [4.11, 2.39, 34.96], [5.86, 2.03, 33.45], [-0.0, 4.76, 44.43], [-0.59, 6.46, 44.43], [1.17, 6.12, 42.99], [-0.0, 4.76, 41.36], [-0.59, 6.46, 41.36], [1.17, 6.12, 39.77], [-0.0, 4.76, 38.16], [-0.59, 6.46, 38.16], [1.17, 6.12, 36.58], [-0.0, 4.76, 35.02], [-0.6, 6.46, 34.98], [1.13, 6.08, 33.5], [-0.59, 1.71, 44.43], [-1.18, 3.41, 44.43], [0.58, 3.07, 42.99], [-0.59, 1.71, 41.36], [-1.18, 3.41, 41.36], [0.58, 3.07, 39.77], [-0.59, 1.71, 38.16], [-1.18, 3.41, 38.16], [0.59, 3.06, 36.58], [-0.59, 1.71, 34.97], [-1.18, 3.4, 34.98], [0.57, 3.12, 33.51], [-2.35, 6.8, 44.43], [1.17, 1.37, 44.43], [2.93, 1.03, 42.99], [-2.35, 6.8, 41.36], [1.17, 1.37, 41.36], [2.93, 1.04, 39.77], [-2.35, 6.8, 38.16], [1.17, 1.38, 38.16], [2.93, 1.04, 36.57], [-2.35, 6.8, 34.97], [1.18, 1.37, 34.96], [2.91, 1.05, 33.44]], "largest_force_eV_per_A": 0.017}, "notes_on_the_results": {"warnings": ["The slab of SrIn₂P₂ carries a field, by which its levels are put 0.40 eV lower at the interface than in its middle. The values are less sure for that.", "Alone, the slab of SrIn₂P₂ has states deep in its gap, as a face that isn't fully reconstructed does. Its bare levels, the dipole and the work may therefore be far from a real surface's, and so may the line-up where the crystals hardly bond.", "The joined cell has rearranged, moving an atom of P in SrIn₂P₂ by 1.7 Å, and another search could end elsewhere."]}, "run_times": ["structure search with the learned potential PET-MAD and D3 (144 atoms): 263 s on 16 vCPUs (AMD EPYC).", "r²SCAN+rVV10 potentials and edges of a bulk crystal in our DFT code (10 atoms): 7 s on 16 vCPUs (Intel Xeon).", "HSE06 band edges of a bulk crystal in our DFT code (10 atoms): 7 s on 16 vCPUs (AMD EPYC).", "r²SCAN+rVV10 relaxation of a slab in our DFT code, 5 runs (60 to 144 atoms): 31 to 198 s each on 16 vCPUs (AMD EPYC, Intel Xeon).", "r²SCAN+rVV10 single point of a slab in our DFT code, 2 runs (144 atoms): 404 to 601 s each on 60 vCPUs (Intel Xeon).", "r²SCAN+rVV10 single point of a slab in our DFT code, 3 runs (60 to 84 atoms): 115 to 158 s each on 16 vCPUs (AMD EPYC, Intel Xeon)."]}